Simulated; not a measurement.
{"reaction": "Si(CH3)3(NHSi(CH3)3) + HOSiH2OSiH2OH → Si(CH3)3(OSiH2OSiH2OH) + Si(CH3)3(NH2)", "site": "HOSiH2OSiH2OH stands for a pair of neighbouring silanols. The surface is silica.", "what": "Exchange. It breaks Si–N and H–O, and makes Si–O and H–N.", "about": "In area-selective deposition, unwanted growth often starts at a few sites or flaws of the surface that should stay bare. This is one first reaction at such a site, of a precursor, a fragment of one, an inhibitor, a co-reactant or a by-product. The second reactant is a small molecule that stands for one site of a surface, and its other groups only cap the bonds that would go on into the solid. It's free in the gas, so it lacks the solid's stiffness, crowding and neighbouring sites, and a cap that bends round and binds can set a value or a trend. Each molecule is taken as a monomer, though some dimerise, as many of Al's do. The entropies and rates are those of two free molecules, so they don't give a chance of sticking to a surface. The reaction was listed by rule, so the same pair may react faster in another way, and its molecules may never have been made. A complex may be held by a cap, and needn't be the lowest. Formulas show which atoms were joined at the start, and no multiple bonds.", "method": {"program": "PySCF 2.15.1, in Gaussian basis sets with density fitting. Elements beyond Kr have scalar-relativistic core potentials, and lighter ones no relativity.", "search": "The learned potential OrbMol-v2 searched each molecule's shapes, conformers and spins. It sought the path from random guesses with the bonds half made, and by drawing the free molecules together, and followed each saddle down on both sides. Isomers of one complex are taken to interconvert freely.", "structures": "The lowest few forms of each molecule and the lowest path's saddles were relaxed in ωB97X-D3(BJ), in def2-TZVP with def2-SVP on C and H. So were that path's intermediates, and the reactants' complex and the deepest one where the potential binds them by over 34 kJ/mol, in one whole spin. That functional also gave the harmonic vibrations (by finite differences), the dipoles, the Mayer bond orders and the Hirshfeld charges, whose free atoms are spherical, spin-restricted Hartree–Fock ones.", "energies": "Single points on those structures in def2-TZVPD, with no counterpoise correction. ωB97M-V is the main method, and each molecule has the spin that is lowest in it. Open shells are unrestricted, and so is a singlet saddle, pair's complex or molecule with a partly filled d shell, where ωB97X-D3(BJ) finds that lower. Those states were tested for stability only in that functional, from which the others start. The d⁰ molecules of Cr, Ru and Os were tested too, unless a doubt says otherwise, but are taken as open shells only where all four functionals prefer that by 8 kJ/mol or more, since exact exchange favours it. Other singlet molecules are restricted and untested. r²SCAN has no exact exchange, and usually puts barriers too low. Spin–orbit coupling is left out, but for the levels of free O, OH and halogen atoms, which are from separate first-order PBE0 runs in our DFT code.", "thermal_terms": "Ideal gases at 1 bar, of rigid rotors with unscaled harmonic vibrations, each in one conformer. The entropy of modes under about 100 cm⁻¹ is damped by Grimme's formula. All the methods share these terms.", "rates": "Transition-state theory from the free reactants over each saddle, with Eckart's tunnelling. That is in series with their meeting, as hard spheres 5 Å across, and with the products' parting, by detailed balance with such a meeting (or for a single product, with its falling apart at kT/h). They're forward rates, in the limit of high pressure, with any complex in a steady state. An error of 10 kJ/mol changes one eightfold at 300 °C. The shared entropies' error can be tenfold too, and isn't in the spread."}, "known_errors": ["Against measurements on small molecules, ωB97M-V missed three of our five marks. Its reaction enthalpies are off by 7 kJ/mol on average (8%) in 27 cases with no transition metal, which passed, and by 20 (24%) in 14 with one, which missed. Its 16 rates of abstraction are off threefold on average, which passed. Its 12 other rates are off twentyfold, and their changes between like cases by 106%, which missed. The worst are its only two of transition metals: Ti(NMe2)4 with NH3 is ten million times too slow, for no known reason, and Fe(CO)4 with H2, which changes spin, 20,000 times too fast. Its 20 activation energies are off by 7 kJ/mol (42%), which missed. In that order CCSD(T), which lacks that Ti case, is off by 6%, 16%, elevenfold, eightfold and 21%. Four more cases have no calculated rate. Nearly all the rates are of silanes and germanes, and none is of Mo, W, Ru, Rh or Ir, nor of an exchange between centres, a silylation, an addition to an oxo or a transfer of O.", "In 47 random cases with a rate, most of them small, a separate search from other random starts gave one over ten times higher in 1 (2%), by 300,000 times, and over ten times lower in 2.", "DFT refines only the potential's lowest saddle for a stage, unless that fails. ", "No site's model was checked against a measurement on a surface. So a small difference between two sites may be chance."], "molecules": {"Si(CH3)3(NHSi(CH3)3)": {"spin": "singlet", "reacting_bonds": ["Si–N 1.73 Å, order 1.08"], "charges_e": ["Si +0.42"], "dipole_D": 0.46, "symmetry_number": 2}, "HOSiH2OSiH2OH": {"spin": "singlet", "reacting_bonds": ["H–O 0.97 Å, order 0.93"], "dipole_D": 2.44, "symmetry_number": 1}, "Si(CH3)3(OSiH2OSiH2OH)": {"spin": "singlet", "reacting_bonds": ["Si–O 1.66 Å, order 1.02"], "charges_e": ["Si +0.45"], "dipole_D": 2.82, "symmetry_number": 1}, "Si(CH3)3(NH2)": {"spin": "singlet", "reacting_bonds": ["H–N 1.01 Å, order 0.95"], "dipole_D": 0.75, "symmetry_number": 1}}, "reaction_enthalpy_at_298_K_kJ_mol": {"ωB97M-V": -56.6, "PW6B95-D3(BJ)": -58.9, "PBE0-D3(BJ)": -54.6, "r²SCAN-D4": -59.0, "range": "4.4 kJ/mol, 8% of their mean size", "signs": "agree"}, "of_which_zero_point_kJ_mol": 1.3, "reaction_entropy_at_298_K_J_mol_K": 0.6, "ωB97M-V_reaction_free_energy_at_1_bar_kJ_mol": {"100 °C": -56.8, "200 °C": -56.8, "300 °C": -56.8, "400 °C": -56.7}, "paths": [{"whole_spin": "singlet", "tries": 224, "path": "The lowest found. A lower one may exist.", "stages": [{"saddle_between": "the reactants' complex and the products' complex, by descents on the potential, whose saddle is like this one", "imaginary_mode_cm-1": "122i", "enthalpy_over_the_free_reactants_at_298_K_kJ_mol": {"ωB97M-V": 49.6, "PW6B95-D3(BJ)": 49.7, "PBE0-D3(BJ)": 45.4, "r²SCAN-D4": 45.9, "range": "4.3 kJ/mol, 9% of their mean size", "signs": "agree"}, "of_which_zero_point_kJ_mol": 14.6, "entropy_at_298_K_J_mol_K": -231.9, "parting": ["Si–N 1.89 Å, order 0.78", "H–O 1.75 Å, order 0.08"], "forming": ["Si–O 2.30 Å, order 0.29", "H–N 1.04 Å, order 0.84"], "charge_on_the_first_reactants_atoms_e": 0.37, "structure_Å": "C 0.00 0.00 0.00; H 0.31 0.85 -0.63; H -0.37 0.41 0.95; H -0.84 -0.51 -0.49; Si 1.42 -1.16 0.33; C 2.85 -0.32 1.14; H 2.49 0.11 2.09; H 3.26 0.50 0.54; H 3.65 -1.04 1.37; C 0.88 -2.66 1.30; H 0.06 -3.20 0.80; H 0.53 -2.36 2.30; H 1.74 -3.34 1.43; N 1.89 -1.80 -1.32; H 1.07 -1.74 -1.93; Si 3.35 -1.15 -2.33; C 2.60 0.58 -2.60; H 2.54 1.17 -1.67; H 1.60 0.55 -3.06; H 3.26 1.14 -3.29; C 4.98 -0.80 -1.50; H 5.21 0.27 -1.50; H 5.02 -1.18 -0.47; H 5.77 -1.33 -2.06; C 3.30 -1.91 -4.04; H 2.57 -2.74 -4.08; H 3.04 -1.17 -4.81; H 4.28 -2.35 -4.28; O 3.82 -3.30 -1.65; H 2.19 -2.79 -1.28; Si 4.96 -4.35 -2.08; H 4.41 -5.57 -2.73; H 5.96 -3.74 -3.01; O 5.80 -4.85 -0.74; Si 5.64 -4.44 0.83; H 6.89 -3.79 1.31; H 5.39 -5.66 1.65; O 4.37 -3.40 0.97; H 4.03 -3.25 0.05"}], "lowest_complexes_found": [{"what": "the products' complex", "enthalpy_over_the_free_reactants_at_298_K_kJ_mol": {"ωB97M-V": -102.2, "PW6B95-D3(BJ)": -101.6, "PBE0-D3(BJ)": -107.4, "r²SCAN-D4": -108.0, "range": "6.4 kJ/mol, 6% of their mean size", "signs": "agree"}, "entropy_at_298_K_J_mol_K": -190.3, "parting": ["Si–N 4.20 Å, order 0.00", "H–O 2.20 Å, order 0.03"], "forming": ["Si–O 1.66 Å, order 1.02", "H–N 1.02 Å, order 0.93"], "charge_on_the_first_reactants_atoms_e": 0.22}, {"what": "the reactants' complex", "enthalpy_over_the_free_reactants_at_298_K_kJ_mol": {"ωB97M-V": -45.4, "PW6B95-D3(BJ)": -45.2, "PBE0-D3(BJ)": -51.3, "r²SCAN-D4": -48.5, "range": "6.1 kJ/mol, 13% of their mean size", "signs": "agree"}, "entropy_at_298_K_J_mol_K": -198.0, "parting": ["Si–N 1.75 Å, order 0.99", "H–O 0.99 Å, order 0.85"], "forming": ["Si–O 3.65 Å, order 0.00", "H–N 1.86 Å, order 0.11"], "charge_on_the_first_reactants_atoms_e": 0.09}]}], "rates": {"°C": [100, 200, 300, 400], "log10_rate_constant_cm3_per_molecule_and_s": {"ωB97M-V": [-25.5, -24.0, -23.0, -22.2], "PW6B95-D3(BJ)": [-25.5, -24.0, -23.0, -22.2], "PBE0-D3(BJ)": [-24.9, -23.5, -22.6, -21.9], "r²SCAN-D4": [-25.0, -23.6, -22.6, -21.9], "range": [0.6, 0.5, 0.4, 0.3]}, "ωB97M-V_log10_chance_per_collision": [-16.0, -14.5, -13.5, -12.8], "ωB97M-V_limited_at_300_°C_by": "a saddle", "ωB97M-V_tunnelling_factor_at_the_highest_saddle": [1.0, 1.0, 1.0, 1.0]}, "doubts": ["Some of these results are doubtful; see the notes after them."], "notes_on_the_results": {"doubts": ["The proton passes straight from the first OH. "]}, "run_times": ["search over shapes, conformers and spins, with the learned potential OrbMol-v2 (28 atoms): 100 s on 16 vCPUs (AMD EPYC).", "ωB97X-D3(BJ) relaxations and vibrations, and single points in four functionals, in PySCF, 3 runs (11 to 28 atoms): 267 to 2,268 s each on 8 vCPUs (AMD EPYC, Intel Xeon).", "search over shapes, conformers and spins, with the learned potential OrbMol-v2, 3 runs (11 to 23 atoms): 22 to 169 s each on 4 vCPUs (AMD EPYC, Intel Xeon).", "ωB97X-D3(BJ) relaxations and vibrations, and single points in four functionals, in PySCF (23 atoms): 1,354 s on 16 vCPUs (AMD EPYC).", "search for a reaction's path, with the learned potential OrbMol-v2, 2 runs (39 atoms): 1,267 to 1,867 s each on 16 vCPUs (AMD EPYC, Intel Xeon).", "ωB97X-D3(BJ) saddle search and vibrations, and single points in four functionals, in PySCF (39 atoms): 4,263 s on 32 vCPUs (AMD EPYC).", "ωB97X-D3(BJ) relaxation of a complex, its vibrations, and single points in four functionals, in PySCF, 2 runs (39 atoms): 3,855 to 4,704 s each on 32 vCPUs (AMD EPYC)."]}